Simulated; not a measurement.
{"material": "I4/mmm Mn₂Au(001) on I4₁/a AgTcO₄(001)", "family": "metals on semiconductors and insulators", "design": {"substrate": "AgTcO4", "film": "Mn2Au", "fit": 1}, "method": "One abrupt interface between two stoichiometric slabs in vacuum, at 0 K, with the film strained to the substrate. Indices are on the axes of each space group's standard setting. Each crystal was relaxed beforehand in r²SCAN+rVV10 in VASP. The learned potential PET-MAD ranked its faces and endings, and with D3 chose the arrangement, and but for magnetic metals and some other magnets set the film's thinning and inner displacements and each slab's far face, which DFT holds as they are. r²SCAN+rVV10 in our DFT code (PAW, 480 eV, dipole correction) relaxed up to 6 Å on each side of the interface, and the same atoms of each slab alone, for up to three pairs of endings. The values are those of the pair with the highest work of separation less the cost of its two cuts, which is the potential's less what the bare slabs gain in DFT. Band edges are those of the unstrained bulk crystals in HSE06, plus any spin–orbit shift from r²SCAN in VASP, lined up by the atoms' potentials in each slab's middle, and followed to the interface along any field there.", "check_against_measurements": {"summary": "The barriers were compared with published measurements on 249 pairs, whatever face was measured and with a pair's two barriers related by its measured gap, and were 0.45 eV off for electrons and 0.53 for holes (root mean square), with the largest misses on wide gaps. Their differences between two substrates under one metal beat predicting none, though for electrons only narrowly without the gaps of over 5 eV, but those between two metals on one substrate didn't: they were 0.44 eV off against 0.38, though 70% of those measured at 0.2 eV or more had the right sign. The works were compared with those of 62 pairs, mostly from liquid drops on ceramics or glass and then raised by 28% (the median by which the solid metals' calculated surface energies exceed their liquids' measured surface tensions), and were 0.76 J/m² too high on average, most of all on nitrides, SiC and diamond, and their differences were worse than predicting none (1.04 against 0.54 J/m²). The dipole is unchecked. Where two metals' barriers were calculated to differ by 0.65 eV or more, the measured difference was typically a third of that, so a ranking of metals is the calculation's, and may not hold in real contacts. The 25 electron barriers that were calculated at 0.6 eV or less, with 1.5 eV or more for holes, were 0.5 eV too low on average. About a fifth of the library was added after this comparison: most of its magnets, ordered alloys and semimetals, every crystal of over 24 atoms, and those with Pr, Nd or a noble gas. Eleven electron barriers with those metals, seven of them Cr's, were then 0.77 eV off, or 0.43 without Cr on BN, which was 2.2 eV too low. Three more were stopped unfinished.", "properties": {"electron barrier": {"bar": "missed, with an error in a change of substrate of 0.63 eV, against a bar of 0.40 and 1.31 for predicting no change", "least_change_taken_as_resolved": "0.65 eV"}, "hole barrier": {"bar": "missed, with an error in a change of substrate of 0.80 eV, against a bar of 0.40 and 1.71 for predicting no change", "least_change_taken_as_resolved": "0.8 eV"}}, "failed": {"a barrier's change between two metals on one substrate": "an error of 0.44 eV, against a bar of 0.40 and 0.38 for predicting no change", "work of separation": "an error in a change of 1.04 J/m², against a bar of 0.45 and 0.54 for predicting no change"}}, "known_limit": "Against measurements of liquid metals on crystals with a gap, this method's works of separation did worse than predicting no change. They are those of ideal, clean faces, and can be many times the measured ones, above all on diamond, SiC and nitrides. Our DFT code often warns that a k-mesh, which is shifted off Γ, lacks the crystal's symmetry. For 107 bulk crystals with that warning, the HSE06 gaps were within 0.1 eV of VASP's. Its effect on the slabs is untested.", "warnings": ["r²SCAN often makes a magnetic metal's moments too large, as it may Mn₂Au's.", "Nothing tests how far the two crystals would react in time, or whether this interface could be grown. Other faces, endings or oxygen contents can give very different values."], "caution": "Some of these results are doubtful; see the notes after them.", "substrate": {"formula": "AgTcO4", "space_group": "I4_1/a", "lattice_lengths_A": [5.227, 5.227, 11.446], "face": "(001)", "cells_in_the_ending": 1, "outer_planes_before_relaxing": "O₂, AgTc at 1.0 Å, O₂ at 1.9 Å, O₂ at 2.9 Å", "on_the_relaxed_bare_face": "each element's outermost atom lies at a depth of 0.0 Å for O, 1.0 Å for Tc and 1.1 Å for Ag", "hse06_gap_eV": 2.52, "r2scan_rvv10_gap_without_spin_orbit_coupling_eV": 1.58, "spin_orbit_coupling_included": true, "bare_ionisation_energy_eV": 7.93, "bare_electron_affinity_eV": 5.41}, "film": {"formula": "Mn2Au", "space_group": "I4/mmm", "lattice_lengths_A": [3.306, 3.306, 8.453], "face": "(001)", "cells_in_the_ending": 1, "outer_planes_before_relaxing": "Mn, Mn at 1.4 Å, Au at 2.8 Å", "on_the_relaxed_bare_face": "each element's outermost atom lies at a depth of 0.0 Å for Mn and 2.8 Å for Au", "space_group_note": "The group is that without the spins. The cell was relaxed in a magnetic order of lower symmetry.", "note": "The lattice lengths are the unstrained crystal's, and the bare levels the strained film's.", "bare_work_function_eV": 3.97}, "fit": "5 cells of Mn₂Au(001) on 2 of AgTcO₄(001), with [120] along [110], in 54.6 Å² and 141 atoms; the film is strained by +0.0% and +0.0% in the plane and +0.0% along its normal", "values": {"electron_barrier_eV": 0.16, "hole_barrier_eV": 2.35, "work_of_separation_J_per_m2": 3.25, "shortest_distance_across_A": 1.79, "interface_dipole_eV": -1.61}, "standard_errors": {"electron_barrier_eV": 0.2, "hole_barrier_eV": 0.2, "interface_dipole_eV": 0.2}, "definitions": {"electron_barrier_eV": "The substrate's conduction edge less the Fermi level.", "hole_barrier_eV": "The Fermi level less the substrate's valence edge.", "work_of_separation_J_per_m2": "The energy to part the interface into two relaxed slabs, with the film still strained.", "shortest_distance_across_A": "The shortest distance between an atom of the substrate and one of the film.", "interface_dipole_eV": "How far joining raises the film's levels against the substrate's, from where a common vacuum level puts them.", "standard_errors": "Rough allowances for tied endings, a field in a slab, charge in r²SCAN's bands or a semimetal's gap on the k-mesh. They aren't statistical, and leave out the method's own error."}, "search": ["the learned potential PET-MAD, with D3's dispersion, relaxed 32 placings of 2 pairs of endings, and has a work of separation of 4.99 J/m² for this one", "AgTcO₄ ends, before relaxing and in one cell of its face, in O₂, AgTc at 1.0 Å, O₂ at 1.9 Å, O₂ at 2.9 Å", "Mn₂Au ends, before relaxing and in one cell of its face, in Mn, Mn at 1.4 Å, Au at 2.8 Å", "the potential has no spin, and was given V in place of Mn", "in the search, magnetic Mn₂Au kept its bulk's structure throughout"], "other_endings": [], "bonding": "shortest distance across 1.79 Å (Mn–O, the film's atom first); contacts within 1.17 times their covalent radii and 0.7 Å of both atoms' shortest: Mn–O 23.8 per nm² at 1.79–2.06 Å, Mn–Ag 1.8 per nm² at 2.89 Å", "magnetism": ["bulk Mn₂Au is antiferromagnetic, with 4.0 µB on Mn, which came lowest from 8 collinear starts in VASP's r²SCAN before it was relaxed, by 216 meV for each magnetic atom; longer and non-collinear orders weren't tried, and the real crystal's may differ", "in our DFT code's spheres, which differ from VASP's, its magnetic atoms nearest the interface have 3.1 to 3.5 µB on Mn, against 4.2 µB on Mn at the bare face; inside the slab they have 4.0 µB on Mn", "Mn₂Au's cells are counted as magnetic ones, and its slab's moments needn't cancel", "with spins started as in the bulk, the joined cell has −3.2 µB, and its parts 1.2"], "moments_of_the_structures_atoms_bohr_magnetons": [-0.0, -0.0, -0.0, -0.0, -0.0, -0.0, 0.0, -0.0, -0.0, -0.0, -0.0, -0.0, 0.0, 0.0, 0.0, 0.0, -0.0, -0.0, 0.0, 0.0, -0.0, 0.0, -0.0, -0.0, -0.0, 0.0, 0.0, 0.0, 0.0, 0.0, 0.0, 0.0, -0.0, 0.02, -0.0, -0.0, 0.02, 0.01, -0.0, 0.23, 0.01, -0.0, -0.04, -0.02, 0.01, -1.27, 0.03, -0.02, 0.0, 0.0, 0.0, -0.0, -0.0, -0.0, -0.0, -0.0, -0.0, -0.0, -0.0, -0.0, 0.0, 0.0, 0.0, 0.0, -0.0, -0.0, 0.0, 0.0, -0.0, 0.0, -0.0, -0.0, -0.0, -0.0, 0.0, 0.0, -0.0, 0.0, 0.0, 0.0, 0.0, 0.01, -0.0, -0.0, 0.01, 0.04, -0.01, 0.31, 0.02, 0.05, -0.08, -0.02, 0.07, -0.68, 0.05, 0.03, -0.07, -4.04, 3.99, -0.0, -3.96, 3.95, 0.01, -3.48, 3.06, -0.07, -4.04, 3.99, -0.0, -3.95, 3.92, -0.02, -3.87, 3.46, -0.07, -4.04, 3.99, -0.0, -3.95, 3.95, -0.02, -3.45, 3.47, -0.07, -4.04, 3.99, -0.0, -3.96, 3.95, 0.0, -3.45, 3.42, -0.07, -4.04, 3.99, -0.0, -3.95, 3.92, -0.01, -3.95, 3.36], "structure": {"cell_A": [[5.227, 5.227, 0.0], [-5.227, 5.227, 0.0], [0.0, 0.0, 48.0]], "symbols": "O O Ag Tc O O O O Ag Tc O O O O Ag Tc O O O O Ag Tc O O O O Ag Tc O O O O Ag Tc O O O O Ag Tc O O O O Ag Tc O O O O Ag Tc O O O O Ag Tc O O O O Ag Tc O O O O Ag Tc O O O O Ag Tc O O O O Ag Tc O O O O Ag Tc O O O O Ag Tc O O Au Mn Mn Au Mn Mn Au Mn Mn Au Mn Mn Au Mn Mn Au Mn Mn Au Mn Mn Au Mn Mn Au Mn Mn Au Mn Mn Au Mn Mn Au Mn Mn Au Mn Mn Au Mn Mn Au Mn Mn", "substrate_atoms": 96, "positions_from_the_learned_potential_A": [[-1.47, 6.07, 6.82], [1.46, 4.39, 6.82], [-0.0, 2.61, 7.9], [-2.62, 5.23, 7.77], [-3.44, 6.43, 8.72], [3.44, 4.03, 8.72], [0.77, 4.01, 9.8], [-0.78, 6.45, 9.81], [2.61, 2.61, 10.69], [5.23, 5.23, 10.75], [4.01, 4.47, 11.71], [-4.01, 5.98, 11.71], [1.23, 3.34, 12.69], [-1.23, 7.11, 12.69], [-2.61, 5.23, 13.66], [0.0, 2.61, 13.66], [-0.73, 9.07, 14.63], [0.73, 1.39, 14.63], [-1.88, 6.61, 15.56], [1.88, 3.84, 15.56], [0.0, 0.0, 16.52], [2.61, 2.61, 16.52], [1.39, 1.88, 17.49], [-1.39, 8.57, 17.49], [-1.39, 5.96, 18.42], [1.39, 4.5, 18.42], [0.0, 2.61, 19.38], [-2.61, 5.23, 19.38], [-3.34, 6.45, 20.35], [3.34, 4.0, 20.35], [0.73, 4.0, 21.28], [-0.73, 6.45, 21.28], [2.61, 2.61, 22.25], [0.0, 0.0, 22.25], [4.0, 4.5, 23.21], [-4.0, 5.96, 23.21], [1.17, 3.55, 24.45], [-1.23, 6.94, 24.13], [-2.76, 5.3, 25.12], [-0.07, 2.9, 25.44], [3.31, 3.48, 26.07], [0.83, 2.15, 26.81], [-2.25, 6.5, 28.12], [1.41, 4.84, 28.24], [-4.64, 5.52, 28.27], [2.44, 3.17, 27.85], [1.43, 2.68, 29.53], [-1.11, 9.26, 28.26], [3.76, 6.07, 6.82], [-3.77, 4.39, 6.82], [-0.0, 7.84, 7.9], [2.61, 5.23, 7.77], [1.78, 6.43, 8.72], [-1.79, 4.03, 8.72], [0.77, 9.23, 9.8], [-0.78, 1.23, 9.81], [2.61, 7.84, 10.69], [-0.0, 5.23, 10.75], [-1.22, 4.47, 11.71], [1.22, 5.98, 11.71], [1.23, 8.57, 12.69], [-1.23, 1.88, 12.69], [2.61, 5.23, 13.66], [0.0, 7.84, 13.66], [-0.73, 3.84, 14.63], [0.73, 6.61, 14.63], [3.34, 6.61, 15.56], [-3.34, 3.84, 15.56], [0.0, 5.23, 16.52], [-2.61, 2.61, 16.52], [1.39, 7.11, 17.49], [-1.39, 3.34, 17.49], [3.84, 5.96, 18.42], [-3.84, 4.5, 18.42], [0.0, 7.84, 19.38], [2.61, 5.23, 19.38], [1.88, 6.45, 20.35], [-1.88, 4.0, 20.35], [0.73, 9.23, 21.28], [-0.73, 1.23, 21.28], [-2.61, 2.61, 22.25], [0.0, 5.23, 22.25], [-1.23, 4.5, 23.21], [1.23, 5.96, 23.21], [0.83, 8.93, 24.84], [-1.03, 1.88, 24.43], [2.58, 5.48, 24.97], [-0.48, 7.92, 25.34], [-1.03, 4.19, 26.15], [0.25, 6.9, 26.61], [3.09, 6.58, 26.81], [-3.42, 3.57, 28.06], [-1.28, 4.4, 28.42], [1.7, 6.84, 27.88], [0.35, 7.19, 29.51], [3.06, 6.87, 29.48], [3.83, 4.35, 41.18], [2.79, 6.44, 39.75], [3.83, 4.35, 38.38], [2.79, 6.44, 36.95], [3.83, 4.35, 35.53], [-0.35, 7.49, 34.15], [3.83, 4.35, 32.72], [2.79, 6.44, 31.3], [3.83, 4.35, 29.92], [1.74, 8.53, 41.18], [-4.53, 5.4, 39.75], [1.74, 8.53, 38.38], [-4.53, 5.4, 36.95], [1.74, 8.53, 35.53], [2.79, 6.44, 34.15], [1.74, 8.53, 32.72], [-4.53, 5.4, 31.3], [1.74, 8.53, 29.92], [-2.44, 6.44, 41.18], [1.74, 3.31, 39.75], [-2.44, 6.44, 38.38], [1.74, 3.31, 36.95], [-2.44, 6.44, 35.53], [-1.39, 4.35, 34.15], [-2.44, 6.44, 32.72], [1.74, 3.31, 31.3], [-2.44, 6.44, 29.92], [0.7, 5.4, 41.18], [-0.35, 7.49, 39.75], [0.7, 5.4, 38.38], [-0.35, 7.49, 36.95], [0.7, 5.4, 35.53], [1.74, 3.31, 34.15], [0.7, 5.4, 32.72], [-0.35, 7.49, 31.3], [0.7, 5.4, 29.92], [-0.35, 2.26, 41.18], [-1.39, 4.35, 39.75], [-0.35, 2.26, 38.38], [-1.39, 4.35, 36.95], [-0.35, 2.26, 35.53], [-4.53, 5.4, 34.15], [-0.35, 2.26, 32.72], [-1.39, 4.35, 31.3], [-0.35, 2.26, 29.92]], "relaxed_positions_A": [[-1.47, 6.07, 6.82], [1.46, 4.39, 6.82], [-0.0, 2.61, 7.9], [-2.62, 5.23, 7.77], [-3.44, 6.43, 8.72], [3.44, 4.03, 8.72], [0.77, 4.01, 9.8], [-0.78, 6.45, 9.81], [2.61, 2.61, 10.69], [5.23, 5.23, 10.75], [4.01, 4.47, 11.71], [-4.01, 5.98, 11.71], [1.23, 3.34, 12.69], [-1.23, 7.11, 12.69], [-2.61, 5.23, 13.66], [0.0, 2.61, 13.66], [-0.73, 9.07, 14.63], [0.73, 1.39, 14.63], [-1.88, 6.61, 15.56], [1.88, 3.84, 15.56], [0.0, 0.0, 16.52], [2.61, 2.61, 16.52], [1.39, 1.88, 17.49], [-1.39, 8.57, 17.49], [-1.39, 5.96, 18.42], [1.39, 4.5, 18.42], [0.0, 2.61, 19.38], [-2.61, 5.23, 19.38], [-3.34, 6.45, 20.35], [3.34, 4.0, 20.35], [0.73, 4.0, 21.28], [-0.73, 6.45, 21.28], [2.61, 2.61, 22.25], [0.0, 0.0, 22.25], [4.0, 4.5, 23.21], [-4.0, 5.96, 23.21], [1.13, 3.46, 24.22], [-1.24, 6.94, 24.07], [-2.78, 5.45, 25.26], [-0.17, 2.86, 25.2], [3.42, 3.38, 26.1], [0.77, 2.0, 26.49], [-2.44, 6.29, 27.84], [1.28, 4.76, 28.13], [-4.89, 5.24, 27.93], [2.3, 2.92, 27.67], [1.34, 2.51, 29.48], [-1.44, 8.84, 28.57], [3.76, 6.07, 6.82], [-3.77, 4.39, 6.82], [-0.0, 7.84, 7.9], [2.61, 5.23, 7.77], [1.78, 6.43, 8.72], [-1.79, 4.03, 8.72], [0.77, 9.23, 9.8], [-0.78, 1.23, 9.81], [2.61, 7.84, 10.69], [-0.0, 5.23, 10.75], [-1.22, 4.47, 11.71], [1.22, 5.98, 11.71], [1.23, 8.57, 12.69], [-1.23, 1.88, 12.69], [2.61, 5.23, 13.66], [0.0, 7.84, 13.66], [-0.73, 3.84, 14.63], [0.73, 6.61, 14.63], [3.34, 6.61, 15.56], [-3.34, 3.84, 15.56], [0.0, 5.23, 16.52], [-2.61, 2.61, 16.52], [1.39, 7.11, 17.49], [-1.39, 3.34, 17.49], [3.84, 5.96, 18.42], [-3.84, 4.5, 18.42], [0.0, 7.84, 19.38], [2.61, 5.23, 19.38], [1.88, 6.45, 20.35], [-1.88, 4.0, 20.35], [0.73, 9.23, 21.28], [-0.73, 1.23, 21.28], [-2.61, 2.61, 22.25], [0.0, 5.23, 22.25], [-1.23, 4.5, 23.21], [1.23, 5.96, 23.21], [0.88, 8.98, 24.9], [-1.24, 1.89, 24.22], [2.57, 5.28, 24.91], [-0.37, 7.84, 25.28], [-1.07, 4.07, 26.09], [0.48, 6.66, 26.36], [3.35, 6.32, 26.81], [-3.48, 3.22, 27.93], [-1.36, 4.22, 28.38], [1.88, 6.57, 27.72], [0.3, 6.98, 29.56], [3.06, 6.38, 29.48], [3.72, 4.23, 41.18], [2.68, 6.32, 39.75], [3.72, 4.23, 38.38], [2.68, 6.32, 36.95], [3.72, 4.23, 35.52], [-0.46, 7.35, 34.15], [3.73, 4.23, 32.78], [2.66, 6.38, 31.45], [3.77, 4.54, 30.09], [1.63, 8.41, 41.18], [-4.64, 5.27, 39.75], [1.63, 8.41, 38.38], [-4.64, 5.27, 36.95], [1.63, 8.41, 35.52], [2.66, 6.33, 34.16], [1.61, 8.44, 32.74], [-4.62, 5.27, 31.36], [1.52, 8.52, 29.85], [-2.55, 6.32, 41.18], [1.63, 3.18, 39.75], [-2.55, 6.32, 38.38], [1.63, 3.18, 36.95], [-2.55, 6.32, 35.52], [-1.51, 4.22, 34.15], [-2.53, 6.29, 32.72], [1.67, 3.16, 31.32], [-2.61, 6.19, 29.78], [0.59, 5.27, 41.18], [-0.46, 7.36, 39.75], [0.59, 5.27, 38.38], [-0.46, 7.36, 36.95], [0.59, 5.27, 35.52], [1.64, 3.17, 34.16], [0.56, 5.24, 32.74], [-0.49, 7.37, 31.28], [0.58, 5.13, 29.97], [-0.46, 2.14, 41.18], [-1.51, 4.23, 39.75], [-0.46, 2.14, 38.38], [-1.51, 4.23, 36.95], [-0.46, 2.14, 35.52], [-4.64, 5.29, 34.17], [-0.44, 2.16, 32.73], [-1.52, 4.19, 31.27], [-0.48, 2.06, 29.84]], "largest_force_eV_per_A": 0.064}, "notes_on_the_results": {"warnings": ["The Fermi level has reached r²SCAN's own conduction band, whose carriers hold it back, so the barriers are less sure. The edges are read just behind the relaxed atoms.", "The joined cell has rearranged, moving an atom of O in AgTcO₄ by 2.4 Å, and another search could end elsewhere.", "The crystals have begun to react or mix, and the values include that. These atoms have lost at least half of their shortest bonds to their own crystal, and are bonded to the other: 1 O of AgTcO₄ (from Tc to Mn)."]}, "run_times": ["structure search with the learned potential PET-MAD and D3 (141 atoms): 507 s on 16 vCPUs (AMD EPYC).", "r²SCAN+rVV10 potentials and edges of a bulk crystal in our DFT code (12 atoms): 7 s on 16 vCPUs (AMD EPYC).", "HSE06 band edges of a bulk crystal in our DFT code (12 atoms): 22 s on 16 vCPUs (Intel Xeon).", "r²SCAN+rVV10 relaxation of a slab in our DFT code, 3 runs (45 to 141 atoms): 51 to 3,546 s each on 16 vCPUs (AMD EPYC, Intel Xeon).", "r²SCAN+rVV10 single point of a slab in our DFT code (141 atoms): 490 s on 60 vCPUs (Intel Xeon).", "r²SCAN+rVV10 single point of a slab in our DFT code, 2 runs (45 to 96 atoms): 55 to 75 s each on 16 vCPUs (AMD EPYC, Intel Xeon)."]}